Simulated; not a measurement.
{"material": "F-43m AlP(110) on Pna2₁ ZnGeN₂(010)", "family": "junctions of semiconductors and insulators", "design": {"substrate": "ZnGeN2", "film": "AlP", "fit": 1}, "method": "One abrupt interface between two stoichiometric slabs in vacuum, at 0 K, with the film strained to the substrate. Indices are on the axes of each space group's standard setting. Each crystal was relaxed beforehand in r²SCAN+rVV10 in VASP. The learned potential PET-MAD ranked its faces and endings, and with D3 chose the arrangement, and but for magnetic metals and some other magnets set the film's thinning and inner displacements and each slab's far face, which DFT holds as they are. r²SCAN+rVV10 in our DFT code (PAW, 480 eV, dipole correction) relaxed up to 6 Å on each side of the interface, and the same atoms of each slab alone, for up to three pairs of endings. The values are those of the pair with the highest work of separation less the cost of its two cuts, which is the potential's less what the bare slabs gain in DFT. Band edges are those of the unstrained bulk crystals in HSE06, plus any spin–orbit shift from r²SCAN in VASP, lined up by the atoms' potentials in each slab's middle, and followed to the interface along any field there.", "check_against_measurements": {"summary": "The valence offsets were compared with published measurements on 103 pairs, whatever face was measured, and the conduction offsets on 40, many of them derived from measured gaps. They were 0.91 and 0.93 eV off (root mean square). Half of the valence offsets were within 0.38 eV, but 19 missed by over 1 eV, and the worst by 3.9 eV. Sorted afterwards, those with a face that is said to be made neutral by a partly filled plane, or with a warning of a field, did no better than predicting no change, and those with a gap of over 6 eV were about 1.2 eV off. The work and the dipole are unchecked. About a fifth of the library was added after this comparison: most of its magnets, ordered alloys and semimetals, every crystal of over 24 atoms, and those with Pr, Nd or a noble gas.", "properties": {"valence offset": {"bar": "missed, with a mean error in a change of 0.92 eV, against a bar of 0.35 and 1.76 for predicting no change", "least_change_taken_as_resolved": "0.95 eV"}, "conduction offset": {"bar": "missed, with a mean error in a change of 0.70 eV, against a bar of 0.35 and 1.42 for predicting no change", "least_change_taken_as_resolved": "0.95 eV"}}}, "known_limit": "Our DFT code often warns that a k-mesh, which is shifted off Γ, lacks the crystal's symmetry. For 107 bulk crystals with that warning, the HSE06 gaps were within 0.1 eV of VASP's. Its effect on the slabs is untested.", "warnings": ["Nothing tests how far the two crystals would react in time, or whether this interface could be grown. Other faces, endings or oxygen contents can give very different values."], "caution": "Some of these results are doubtful; see the notes after them.", "substrate": {"formula": "ZnGeN2", "space_group": "Pna2_1", "lattice_lengths_A": [5.439, 6.42, 5.182], "face": "(010)", "cells_in_the_ending": 1, "outer_planes_before_relaxing": "ZnGeN₂, ZnGeN₂ at 1.7 Å", "on_the_relaxed_bare_face": "each element's outermost atom lies at a depth of 0.0 Å for N, 0.3 Å for Zn and 0.4 Å for Ge", "hse06_gap_eV": 3.26, "r2scan_rvv10_gap_without_spin_orbit_coupling_eV": 2.27, "spin_orbit_coupling_included": true, "bare_ionisation_energy_eV": 6.92, "bare_electron_affinity_eV": 3.66}, "film": {"formula": "AlP", "space_group": "F-43m", "lattice_lengths_A": [5.464, 5.464, 5.464], "face": "(110)", "cells_in_the_ending": 1, "outer_planes_before_relaxing": "AlP, AlP at 1.9 Å", "on_the_relaxed_bare_face": "each element's outermost atom lies at a depth of 0.0 Å for P and 0.6 Å for Al", "note": "The lattice lengths are the unstrained crystal's, and the bare levels the strained film's.", "hse06_gap_eV": 2.27, "r2scan_rvv10_gap_without_spin_orbit_coupling_eV": 1.86, "spin_orbit_coupling_included": false, "bare_ionisation_energy_eV": 6.29, "bare_electron_affinity_eV": 4.03}, "fit": "4 cells of AlP(110) on 3 of ZnGeN₂(010), with [001] along [100], in 84.6 Å² and 224 atoms; the film is strained by +0.6% and −0.4% in the plane and +0.2% along its normal", "values": {"valence_offset_eV": 0.99, "conduction_offset_eV": -0.01, "work_of_separation_J_per_m2": 1.78, "shortest_distance_across_A": 1.76, "interface_dipole_eV": 0.35, "alignment": "between types I and II, as the two conduction edges are nearly level"}, "standard_errors": {"work_of_separation_J_per_m2": 0.05, "valence_offset_eV": 0.1, "conduction_offset_eV": 0.1, "interface_dipole_eV": 0.08}, "definitions": {"valence_offset_eV": "The film's valence edge less the substrate's.", "conduction_offset_eV": "The film's conduction edge less the substrate's.", "work_of_separation_J_per_m2": "The energy to part the interface into two relaxed slabs, with the film still strained.", "shortest_distance_across_A": "The shortest distance between an atom of the substrate and one of the film.", "interface_dipole_eV": "How far joining raises the film's levels against the substrate's, from where a common vacuum level puts them.", "standard_errors": "Rough allowances for tied endings, a field in a slab, charge in r²SCAN's bands or a semimetal's gap on the k-mesh. They aren't statistical, and leave out the method's own error."}, "search": ["the learned potential PET-MAD, with D3's dispersion, relaxed 32 placings of 2 pairs of endings, and has a work of separation of 1.82 J/m² for this one", "ZnGeN₂ ends, before relaxing and in one cell of its face, in ZnGeN₂, ZnGeN₂ at 1.7 Å", "AlP ends, before relaxing and in one cell of its face, in AlP, AlP at 1.9 Å"], "other_endings": ["in the same DFT with ZnGeN₂ ending in another arrangement of the same planes, which ranks 0.04 J/m² behind: valence offset +1.19 eV, conduction offset +0.19 eV, dipole +0.51 eV and work of separation 1.68 J/m², with a bare ionisation energy of 6.96 eV for ZnGeN₂ and P–N nearest across (its joined cell's furthest atom, of Al, moved 1.30 Å; less sure, for a rearranged joined cell)", "another pair of endings ties with the first, in this ranking or in the potential's alone, so its values could have come first"], "bonding": "shortest distance across 1.76 Å (P–N, the film's atom first); contacts within 1.17 times their covalent radii and 0.7 Å of both atoms' shortest: P–N 2.4 per nm² at 1.76–1.79 Å, Al–N 4.7 per nm² at 1.92–1.94 Å, P–Ge 2.4 per nm² at 2.29 Å, Al–Zn 1.2 per nm² at 2.35 Å", "structure": {"cell_A": [[0.0, 5.439, 0.0], [-15.546, 0.0, 0.0], [0.0, 0.0, 50.4]], "symbols": "N Zn Ge N N Ge Zn N N Zn Ge N N Ge Zn N N Zn Ge N N Ge Zn N N Zn Ge N N Ge Zn N N Zn Ge N N Ge Zn N N Zn Ge N N Ge Zn N N Zn Ge N N Ge Zn N N Zn Ge N N Ge Zn N N Zn Ge N N Ge Zn N N Zn Ge N N Ge Zn N N Zn Ge N N Ge Zn N N Zn Ge N N Ge Zn N N Zn Ge N N Ge Zn N N Zn Ge N N Ge Zn N N Zn Ge N N Ge Zn N N Zn Ge N N Ge Zn N N Zn Ge N N Ge Zn N N Zn Ge N N Ge Zn N Al P Al P Al P Al P Al P Al P Al P Al P Al P Al P Al P Al P Al P Al P Al P Al P Al P Al P Al P Al P Al P Al P Al P Al P Al P Al P Al P Al P Al P Al P Al P Al P Al P Al P Al P Al P Al P Al P Al P Al P", "substrate_atoms": 144, "positions_from_the_learned_potential_A": [[-9.66, 3.04, 6.73], [-10.48, 4.74, 7.05], [-7.99, 3.3, 7.14], [-7.2, 4.91, 6.98], [-7.19, 2.18, 8.36], [-7.78, 0.43, 8.46], [-10.37, 2.22, 8.41], [-9.64, 0.35, 8.57], [-7.05, 5.09, 9.99], [-7.78, 3.19, 10.12], [-5.19, 5.02, 10.1], [-9.81, 3.24, 10.17], [-9.8, 0.53, 11.59], [-5.18, 2.3, 11.68], [-7.77, 0.45, 11.69], [-7.04, 2.36, 11.78], [-9.63, 3.08, 13.2], [-10.36, 4.99, 13.29], [-7.77, 3.14, 13.29], [-7.21, 4.91, 13.39], [-7.21, 2.19, 14.8], [-7.77, 0.42, 14.89], [-10.36, 2.27, 14.9], [-9.63, 0.36, 14.99], [-7.04, 5.08, 16.41], [-7.77, 3.17, 16.5], [-5.18, 5.02, 16.5], [-9.8, 3.25, 16.6], [-9.8, 0.53, 18.01], [-5.18, 2.3, 18.1], [-7.77, 0.45, 18.11], [-7.04, 2.36, 18.2], [-9.63, 3.08, 19.62], [-10.36, 4.98, 19.67], [-7.77, 3.14, 19.7], [-7.19, 4.91, 19.8], [-7.21, 2.2, 21.21], [-7.78, 0.43, 21.26], [-10.38, 2.25, 21.29], [-9.63, 0.37, 21.37], [-7.07, 5.12, 22.82], [-7.8, 3.21, 22.85], [-5.22, 5.02, 22.93], [-9.81, 3.22, 22.94], [-9.84, 0.46, 24.4], [-5.25, 2.34, 24.56], [-7.84, 0.6, 24.41], [-7.15, 2.49, 24.7], [-4.48, 3.04, 6.73], [-5.3, 4.74, 7.05], [-2.81, 3.3, 7.14], [-2.02, 4.91, 6.98], [-2.01, 2.18, 8.36], [-2.6, 0.43, 8.46], [-5.19, 2.22, 8.41], [-4.46, 0.35, 8.57], [-1.87, 5.09, 9.99], [-2.6, 3.19, 10.12], [-0.01, 5.02, 10.1], [-4.63, 3.24, 10.17], [-4.62, 0.53, 11.59], [-0.0, 2.3, 11.68], [-2.59, 0.45, 11.69], [-1.86, 2.36, 11.78], [-4.45, 3.08, 13.2], [-5.18, 4.99, 13.29], [-2.59, 3.14, 13.29], [-2.03, 4.91, 13.39], [-2.03, 2.19, 14.8], [-2.59, 0.42, 14.89], [-5.18, 2.27, 14.9], [-4.45, 0.36, 14.99], [-1.86, 5.08, 16.41], [-2.59, 3.17, 16.5], [-0.0, 5.02, 16.5], [-4.62, 3.25, 16.6], [-4.62, 0.53, 18.01], [-0.0, 2.3, 18.1], [-2.59, 0.45, 18.11], [-1.86, 2.36, 18.2], [-4.45, 3.08, 19.62], [-5.16, 4.99, 19.7], [-2.59, 3.13, 19.69], [-2.04, 4.9, 19.82], [-2.03, 2.17, 21.19], [-2.57, 0.4, 21.32], [-5.19, 2.25, 21.3], [-4.44, 0.36, 21.47], [-1.84, 5.05, 22.85], [-2.63, 3.15, 22.82], [-15.53, 4.96, 22.95], [-4.68, 3.24, 23.04], [-4.84, 0.5, 24.57], [-0.08, 2.22, 24.51], [-2.66, 0.46, 24.62], [-1.93, 2.25, 24.43], [-14.84, 3.04, 6.73], [-0.12, 4.74, 7.05], [-13.17, 3.3, 7.14], [-12.38, 4.91, 6.98], [-12.38, 2.18, 8.36], [-12.97, 0.43, 8.46], [-0.0, 2.22, 8.41], [-14.82, 0.35, 8.57], [-12.23, 5.09, 9.99], [-12.96, 3.19, 10.12], [-10.37, 5.02, 10.1], [-14.99, 3.24, 10.17], [-14.98, 0.53, 11.59], [-10.36, 2.3, 11.68], [-12.95, 0.45, 11.69], [-12.22, 2.36, 11.78], [-14.82, 3.08, 13.2], [-15.54, 4.99, 13.29], [-12.95, 3.14, 13.29], [-12.39, 4.91, 13.39], [-12.39, 2.19, 14.8], [-12.95, 0.42, 14.89], [-15.54, 2.27, 14.9], [-14.82, 0.36, 14.99], [-12.22, 5.08, 16.41], [-12.95, 3.17, 16.5], [-10.36, 5.02, 16.5], [-14.98, 3.25, 16.6], [-14.98, 0.53, 18.01], [-10.36, 2.3, 18.1], [-12.95, 0.45, 18.11], [-12.22, 2.36, 18.2], [-14.82, 3.08, 19.62], [-0.01, 4.98, 19.7], [-12.96, 3.14, 19.7], [-12.4, 4.91, 19.8], [-12.41, 2.2, 21.22], [-12.96, 0.43, 21.27], [-15.54, 2.25, 21.31], [-14.82, 0.34, 21.45], [-12.2, 5.11, 22.79], [-12.92, 3.22, 22.91], [-10.34, 4.98, 22.84], [-14.95, 3.2, 23.07], [-14.84, 0.49, 24.5], [-10.19, 2.4, 24.63], [-12.82, 0.78, 24.27], [-12.13, 2.54, 24.67], [-11.91, 1.71, 43.06], [-9.96, 0.61, 43.67], [-9.96, 4.83, 41.64], [-11.9, 3.48, 41.55], [-11.9, 2.1, 39.61], [-9.96, 0.73, 39.65], [-9.96, 4.83, 37.7], [-11.9, 3.47, 37.7], [-11.9, 2.11, 35.77], [-9.96, 0.75, 35.77], [-9.96, 4.83, 33.83], [-11.9, 3.47, 33.83], [-11.9, 2.11, 31.9], [-9.96, 0.75, 31.9], [-9.96, 4.94, 29.88], [-11.85, 3.49, 29.94], [-11.94, 2.24, 27.95], [-9.94, 0.84, 27.82], [-9.97, 4.77, 25.92], [-12.23, 3.69, 25.98], [-0.25, 1.71, 43.06], [-13.85, 0.61, 43.67], [-13.85, 4.83, 41.64], [-0.24, 3.48, 41.55], [-0.24, 2.1, 39.61], [-13.84, 0.73, 39.65], [-13.84, 4.83, 37.7], [-0.24, 3.47, 37.7], [-0.24, 2.11, 35.77], [-13.84, 0.75, 35.77], [-13.84, 4.83, 33.83], [-0.24, 3.47, 33.83], [-0.24, 2.11, 31.9], [-13.84, 0.75, 31.9], [-13.8, 4.8, 29.99], [-0.24, 3.49, 30.03], [-0.33, 1.9, 28.33], [-13.81, 0.78, 28.08], [-14.27, 5.04, 26.13], [-0.12, 3.32, 26.51], [-4.13, 1.71, 43.06], [-2.19, 0.61, 43.67], [-2.19, 4.83, 41.64], [-4.13, 3.48, 41.55], [-4.13, 2.1, 39.61], [-2.19, 0.73, 39.65], [-2.18, 4.83, 37.7], [-4.13, 3.47, 37.7], [-4.13, 2.11, 35.77], [-2.18, 0.75, 35.77], [-2.18, 4.83, 33.83], [-4.13, 3.47, 33.83], [-4.13, 2.11, 31.9], [-2.18, 0.75, 31.9], [-2.19, 4.84, 29.96], [-4.13, 3.5, 30.03], [-4.05, 1.92, 28.33], [-2.21, 0.57, 27.93], [-2.21, 3.65, 25.64], [-4.31, 3.26, 26.43], [-8.02, 1.71, 43.06], [-6.08, 0.61, 43.67], [-6.07, 4.83, 41.64], [-8.02, 3.48, 41.55], [-8.01, 2.1, 39.61], [-6.07, 0.73, 39.65], [-6.07, 4.83, 37.7], [-8.01, 3.47, 37.7], [-8.01, 2.11, 35.77], [-6.07, 0.75, 35.77], [-6.07, 4.83, 33.83], [-8.01, 3.47, 33.83], [-8.01, 2.11, 31.9], [-6.07, 0.75, 31.9], [-6.11, 4.8, 30.0], [-8.07, 3.5, 29.94], [-7.96, 2.26, 27.95], [-6.1, 0.8, 28.11], [-5.62, 5.11, 26.16], [-7.6, 3.69, 25.96]], "relaxed_positions_A": [[-9.66, 3.04, 6.73], [-10.48, 4.74, 7.05], [-7.99, 3.3, 7.14], [-7.2, 4.91, 6.98], [-7.19, 2.18, 8.36], [-7.78, 0.43, 8.46], [-10.37, 2.22, 8.41], [-9.64, 0.35, 8.57], [-7.05, 5.09, 9.99], [-7.78, 3.19, 10.12], [-5.19, 5.02, 10.1], [-9.81, 3.24, 10.17], [-9.8, 0.53, 11.59], [-5.18, 2.3, 11.68], [-7.77, 0.45, 11.69], [-7.04, 2.36, 11.78], [-9.63, 3.08, 13.2], [-10.36, 4.99, 13.29], [-7.77, 3.14, 13.29], [-7.21, 4.91, 13.39], [-7.21, 2.19, 14.8], [-7.77, 0.42, 14.89], [-10.36, 2.27, 14.9], [-9.63, 0.36, 14.99], [-7.04, 5.08, 16.41], [-7.77, 3.17, 16.5], [-5.18, 5.02, 16.5], [-9.8, 3.25, 16.6], [-9.8, 0.53, 18.01], [-5.18, 2.3, 18.1], [-7.77, 0.45, 18.11], [-7.04, 2.36, 18.2], [-9.63, 3.08, 19.62], [-10.36, 4.98, 19.69], [-7.77, 3.14, 19.71], [-7.19, 4.91, 19.8], [-7.2, 2.2, 21.21], [-7.77, 0.43, 21.28], [-10.37, 2.24, 21.3], [-9.62, 0.36, 21.38], [-7.07, 5.12, 22.82], [-7.78, 3.21, 22.89], [-5.21, 5.02, 22.98], [-9.8, 3.2, 22.94], [-9.81, 0.44, 24.42], [-5.24, 2.33, 24.64], [-7.8, 0.63, 24.43], [-7.15, 2.53, 24.75], [-4.48, 3.04, 6.73], [-5.3, 4.74, 7.05], [-2.81, 3.3, 7.14], [-2.02, 4.91, 6.98], [-2.01, 2.18, 8.36], [-2.6, 0.43, 8.46], [-5.19, 2.22, 8.41], [-4.46, 0.35, 8.57], [-1.87, 5.09, 9.99], [-2.6, 3.19, 10.12], [-0.01, 5.02, 10.1], [-4.63, 3.24, 10.17], [-4.62, 0.53, 11.59], [-0.0, 2.3, 11.68], [-2.59, 0.45, 11.69], [-1.86, 2.36, 11.78], [-4.45, 3.08, 13.2], [-5.18, 4.99, 13.29], [-2.59, 3.14, 13.29], [-2.03, 4.91, 13.39], [-2.03, 2.19, 14.8], [-2.59, 0.42, 14.89], [-5.18, 2.27, 14.9], [-4.45, 0.36, 14.99], [-1.86, 5.08, 16.41], [-2.59, 3.17, 16.5], [-0.0, 5.02, 16.5], [-4.62, 3.25, 16.6], [-4.62, 0.53, 18.01], [-0.0, 2.3, 18.1], [-2.59, 0.45, 18.11], [-1.86, 2.36, 18.2], [-4.45, 3.08, 19.62], [-5.15, 4.99, 19.73], [-2.59, 3.14, 19.7], [-2.04, 4.91, 19.78], [-2.02, 2.18, 21.17], [-2.55, 0.41, 21.31], [-5.17, 2.26, 21.34], [-4.43, 0.35, 21.49], [-1.8, 5.03, 22.74], [-2.62, 3.16, 22.85], [-15.52, 4.95, 22.96], [-4.69, 3.23, 23.08], [-4.95, 0.49, 24.61], [-0.09, 2.2, 24.54], [-2.51, 0.4, 24.71], [-1.92, 2.23, 24.41], [-14.84, 3.04, 6.73], [-0.12, 4.74, 7.05], [-13.17, 3.3, 7.14], [-12.38, 4.91, 6.98], [-12.38, 2.18, 8.36], [-12.97, 0.43, 8.46], [-0.0, 2.22, 8.41], [-14.82, 0.35, 8.57], [-12.23, 5.09, 9.99], [-12.96, 3.19, 10.12], [-10.37, 5.02, 10.1], [-14.99, 3.24, 10.17], [-14.98, 0.53, 11.59], [-10.36, 2.3, 11.68], [-12.95, 0.45, 11.69], [-12.22, 2.36, 11.78], [-14.82, 3.08, 13.2], [-15.54, 4.99, 13.29], [-12.95, 3.14, 13.29], [-12.39, 4.91, 13.39], [-12.39, 2.19, 14.8], [-12.95, 0.42, 14.89], [-15.54, 2.27, 14.9], [-14.82, 0.36, 14.99], [-12.22, 5.08, 16.41], [-12.95, 3.17, 16.5], [-10.36, 5.02, 16.5], [-14.98, 3.25, 16.6], [-14.98, 0.53, 18.01], [-10.36, 2.3, 18.1], [-12.95, 0.45, 18.11], [-12.22, 2.36, 18.2], [-14.82, 3.08, 19.62], [-0.01, 4.99, 19.72], [-12.96, 3.14, 19.71], [-12.39, 4.91, 19.8], [-12.4, 2.2, 21.22], [-12.95, 0.43, 21.29], [-15.54, 2.25, 21.35], [-14.8, 0.33, 21.45], [-12.18, 5.11, 22.8], [-12.91, 3.22, 22.94], [-10.32, 4.97, 22.86], [-14.93, 3.19, 23.09], [-14.82, 0.47, 24.51], [-10.18, 2.37, 24.65], [-12.81, 0.75, 24.31], [-12.12, 2.52, 24.7], [-11.9, 1.69, 43.16], [-9.95, 0.59, 43.77], [-9.95, 4.81, 41.74], [-11.89, 3.46, 41.65], [-11.89, 2.08, 39.71], [-9.95, 0.71, 39.75], [-9.95, 4.81, 37.8], [-11.89, 3.45, 37.8], [-11.89, 2.09, 35.87], [-9.95, 0.73, 35.87], [-9.95, 4.81, 33.93], [-11.89, 3.45, 33.93], [-11.89, 2.09, 32.0], [-9.95, 0.73, 32.0], [-9.95, 4.93, 29.96], [-11.83, 3.46, 30.02], [-11.94, 2.22, 28.01], [-9.92, 0.82, 27.88], [-9.92, 4.73, 25.95], [-12.21, 3.69, 26.01], [-0.24, 1.69, 43.16], [-13.84, 0.59, 43.77], [-13.84, 4.81, 41.74], [-0.23, 3.46, 41.65], [-0.23, 2.08, 39.71], [-13.83, 0.71, 39.75], [-13.83, 4.81, 37.8], [-0.23, 3.45, 37.8], [-0.23, 2.09, 35.87], [-13.83, 0.73, 35.87], [-13.83, 4.81, 33.93], [-0.23, 3.45, 33.93], [-0.23, 2.09, 32.0], [-13.83, 0.73, 32.0], [-13.79, 4.78, 30.06], [-0.22, 3.47, 30.12], [-0.32, 1.87, 28.4], [-13.8, 0.73, 28.13], [-14.31, 5.01, 26.15], [-0.12, 3.27, 26.57], [-4.12, 1.69, 43.16], [-2.18, 0.59, 43.77], [-2.18, 4.81, 41.74], [-4.12, 3.46, 41.65], [-4.12, 2.08, 39.71], [-2.18, 0.71, 39.75], [-2.18, 4.81, 37.8], [-4.12, 3.45, 37.8], [-4.12, 2.09, 35.87], [-2.18, 0.73, 35.87], [-2.18, 4.81, 33.93], [-4.12, 3.45, 33.93], [-4.12, 2.09, 32.0], [-2.18, 0.73, 32.0], [-2.17, 4.82, 30.06], [-4.12, 3.48, 30.12], [-4.04, 1.89, 28.41], [-2.19, 0.53, 28.06], [-2.21, 3.7, 25.63], [-4.28, 3.22, 26.51], [-8.01, 1.69, 43.16], [-6.07, 0.59, 43.77], [-6.06, 4.81, 41.74], [-8.01, 3.46, 41.65], [-8.0, 2.08, 39.71], [-6.06, 0.71, 39.75], [-6.06, 4.81, 37.8], [-8.0, 3.45, 37.8], [-8.0, 2.09, 35.87], [-6.06, 0.73, 35.87], [-6.06, 4.81, 33.93], [-8.0, 3.45, 33.93], [-8.0, 2.09, 32.0], [-6.06, 0.73, 32.0], [-6.1, 4.77, 30.08], [-8.06, 3.47, 30.03], [-7.94, 2.24, 28.02], [-6.09, 0.76, 28.19], [-5.56, 5.08, 26.22], [-7.59, 3.72, 26.03]], "largest_force_eV_per_A": 0.034}, "notes_on_the_results": {"warnings": ["The joined cell has rearranged, moving an atom of Al in AlP by 1.3 Å, and another search could end elsewhere."]}, "run_times": ["structure search with the learned potential PET-MAD and D3 (224 atoms): 929 s on 16 vCPUs (AMD EPYC).", "r²SCAN+rVV10 potentials and edges of a bulk crystal in our DFT code, 2 runs (2 to 16 atoms): 10 to 12 s each on 16 vCPUs (AMD EPYC).", "HSE06 band edges of a bulk crystal in our DFT code, 2 runs (2 to 16 atoms): 4 to 16 s each on 16 vCPUs (AMD EPYC).", "r²SCAN+rVV10 relaxation of a slab in our DFT code, 5 runs (80 to 224 atoms): 27 to 1,363 s each on 16 vCPUs (AMD EPYC).", "r²SCAN+rVV10 single point of a slab in our DFT code, 5 runs (80 to 224 atoms): 33 to 333 s each on 16 vCPUs (AMD EPYC, Intel Xeon)."]}